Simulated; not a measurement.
{"series": "Nb clusters on bare α-Al₂O₃(0001)", "what_changes": "the number of atoms", "about": "These values are gathered from the members' own records, and the series may have further members that aren't given here. A pair of members is compared in the methods that have both. The methods disagree on it if two put it in opposite orders, each by more than any stated margin, and it's otherwise too close to tell if one is within that margin. Signs are counted likewise. A percentage is null where the mean size is within the margin. Agreement between methods doesn't show that they're right.", "quantities": [{"quantity": "heaped less flat, for the whole cluster (positive if flat is lower), in eV", "methods_and_checks": ["Slab DFT in our DFT code, on the lowest flat and heaped clusters that a search with learned potentials and DFT found. Each semilocal method relaxed those, and any hybrid's or VASP's values are single points. A positive binding is a gain. One that breaks or much stretches a bond of the slab counts as reacted, and is used only where no other was found, or where most clusters react. A cluster is heaped if an atom sits on top of others, or stands over 1.2 Å above one and clearly further from the slab, so an upright one counts. Any other is called flat, and can be tilted, puckered or even three-dimensional. Either may be a saddle. This method missed our own marks against measurements. In r²SCAN+rVV10, dimers' binding on metals had a median error of 47% (0.09 eV; always guessing the measured median gives 34%), too strong in 6 of 14, with the right sign in 10 of 11 changes over 0.1 eV. Lone atoms' binding, nearly all on metals, had a median error of 26% (0.53 eV; always guessing the measured median gives 15%), too strong in 21 of 26, with the right sign in 48 of 62 changes over 0.1 eV. Whether the flat cluster of six is the lower gave the observed wetting in 50 of 59 pairs, and wrongly said 'wets' in 9 and 'does not wet' in 0, while guessing that metals alone are wetted gets 50. No nitride, silica or passivated face was among these. The search can miss a form's lowest cluster, and the slab, its mesh or a sheet's cell can be too small. A search of twice the effort from another seed, on 25 random pairs whose surface mostly stays intact, ended over 0.1 eV lower for 8 of 129 structures and as much higher for 1 (by at most 1.2 eV, or 11% of that one's binding against free atoms). It found 6 forms that the first hadn't, and missed 3. With a denser mesh (and a metal one layer thicker) or a wider sheet, the binding per atom of 12 clusters of four against free atoms moved by at most 0.09 eV (2%). Heaped less flat moved by at most 0.11 eV (10% of its mean size), but for one case whose new search missed the lowest heap, by 2.0 eV."], "members": [{"member": "2 atoms", "note": "Its own record lists doubts.", "r²SCAN+rVV10": 0.69, "PBEsol": 0.48, "rev-vdW-DF2": 0.44, "HSE06+D3(BJ)": 0.6}, {"member": "4 atoms", "note": "Its flat form's atoms differ in height by 1.6 Å, so that form isn't a level layer. Its own record lists doubts.", "r²SCAN+rVV10": 0.97, "PBEsol": 0.86, "rev-vdW-DF2": 0.82, "HSE06+D3(BJ)": 1.24}, {"member": "5 atoms", "note": "Its flat form's atoms differ in height by 1.8 Å, so that form isn't a level layer. Its own record lists doubts.", "r²SCAN+rVV10": 0.2, "PBEsol": 0.07, "rev-vdW-DF2": -0.02}, {"member": "6 atoms", "note": "Its flat form's atoms differ in height by 1.8 Å, so that form isn't a level layer. Its own record lists doubts.", "r²SCAN+rVV10": -0.22, "PBEsol": -0.17, "rev-vdW-DF2": -0.2, "HSE06+D3(BJ)": -0.08}], "agreement": {"margin": 0.05, "all methods": {"on_each_member's_sign": {"agree": 3, "disagree": 0, "too_close_to_tell": 1}, "on_each_pair's_order": {"agree": 6, "disagree": 0}}, "PBEsol against r²SCAN+rVV10": {"on_each_member's_sign": {"agree": 4, "disagree": 0}, "on_each_pair's_order": {"agree": 6, "disagree": 0}, "mean_difference": -0.1, "mean_absolute_difference_as_percent_of_the_mean_size": 24.0, "mean_absolute_difference_in_changes_between_members_as_percent_of_their_mean_size": 19.7}, "rev-vdW-DF2 against r²SCAN+rVV10": {"on_each_member's_sign": {"agree": 3, "disagree": 0, "too_close_to_tell": 1}, "on_each_pair's_order": {"agree": 6, "disagree": 0}, "mean_difference": -0.15, "mean_absolute_difference_as_percent_of_the_mean_size": 30.8, "mean_absolute_difference_in_changes_between_members_as_percent_of_their_mean_size": 21.7}, "HSE06+D3(BJ) against r²SCAN+rVV10": {"on_each_member's_sign": {"agree": 3, "disagree": 0}, "on_each_pair's_order": {"agree": 3, "disagree": 0}, "mean_difference": 0.107, "mean_absolute_difference_as_percent_of_the_mean_size": 26.6, "mean_absolute_difference_in_changes_between_members_as_percent_of_their_mean_size": 30.3}}}, {"quantity": "binding of the last atom, against a lone adatom, in eV", "methods_and_checks": ["Slab DFT in our DFT code, on the lowest flat and heaped clusters that a search with learned potentials and DFT found. Each semilocal method relaxed those, and any hybrid's or VASP's values are single points. A positive binding is a gain. One that breaks or much stretches a bond of the slab counts as reacted, and is used only where no other was found, or where most clusters react. A cluster is heaped if an atom sits on top of others, or stands over 1.2 Å above one and clearly further from the slab, so an upright one counts. Any other is called flat, and can be tilted, puckered or even three-dimensional. Either may be a saddle. This method missed our own marks against measurements. In r²SCAN+rVV10, dimers' binding on metals had a median error of 47% (0.09 eV; always guessing the measured median gives 34%), too strong in 6 of 14, with the right sign in 10 of 11 changes over 0.1 eV. Lone atoms' binding, nearly all on metals, had a median error of 26% (0.53 eV; always guessing the measured median gives 15%), too strong in 21 of 26, with the right sign in 48 of 62 changes over 0.1 eV. Whether the flat cluster of six is the lower gave the observed wetting in 50 of 59 pairs, and wrongly said 'wets' in 9 and 'does not wet' in 0, while guessing that metals alone are wetted gets 50. No nitride, silica or passivated face was among these. The search can miss a form's lowest cluster, and the slab, its mesh or a sheet's cell can be too small. A search of twice the effort from another seed, on 25 random pairs whose surface mostly stays intact, ended over 0.1 eV lower for 8 of 129 structures and as much higher for 1 (by at most 1.2 eV, or 11% of that one's binding against free atoms). It found 6 forms that the first hadn't, and missed 3. With a denser mesh (and a metal one layer thicker) or a wider sheet, the binding per atom of 12 clusters of four against free atoms moved by at most 0.09 eV (2%). Heaped less flat moved by at most 0.11 eV (10% of its mean size), but for one case whose new search missed the lowest heap, by 2.0 eV."], "members": [{"member": "2 atoms", "note": "Its own record lists doubts.", "r²SCAN+rVV10": 1.44, "PBEsol": 1.99, "rev-vdW-DF2": 1.76, "HSE06+D3(BJ)": 1.34}, {"member": "3 atoms", "note": "Its own record lists doubts.", "r²SCAN+rVV10": 2.36, "PBEsol": 3.23, "rev-vdW-DF2": 2.96}, {"member": "4 atoms", "note": "Its flat form's atoms differ in height by 1.6 Å, so that form isn't a level layer. Its own record lists doubts.", "r²SCAN+rVV10": 2.08, "PBEsol": 2.63, "rev-vdW-DF2": 2.41}, {"member": "5 atoms", "note": "Its flat form's atoms differ in height by 1.8 Å, so that form isn't a level layer. Its own record lists doubts.", "r²SCAN+rVV10": 2.3, "PBEsol": 3.01, "rev-vdW-DF2": 2.73}, {"member": "6 atoms", "note": "Its flat form's atoms differ in height by 1.8 Å, so that form isn't a level layer. Its own record lists doubts.", "r²SCAN+rVV10": 1.86, "PBEsol": 2.55, "rev-vdW-DF2": 2.38}], "agreement": {"margin": 0.05, "all methods": {"on_each_member's_sign": {"agree": 5, "disagree": 0}, "on_each_pair's_order": {"agree": 9, "disagree": 0, "too_close_to_tell": 1}}, "PBEsol against r²SCAN+rVV10": {"on_each_member's_sign": {"agree": 5, "disagree": 0}, "on_each_pair's_order": {"agree": 10, "disagree": 0}, "mean_difference": 0.674, "mean_absolute_difference_as_percent_of_the_mean_size": 33.6, "mean_absolute_difference_in_changes_between_members_as_percent_of_their_mean_size": 35.1}, "rev-vdW-DF2 against r²SCAN+rVV10": {"on_each_member's_sign": {"agree": 5, "disagree": 0}, "on_each_pair's_order": {"agree": 9, "disagree": 0, "too_close_to_tell": 1}, "mean_difference": 0.44, "mean_absolute_difference_as_percent_of_the_mean_size": 21.9, "mean_absolute_difference_in_changes_between_members_as_percent_of_their_mean_size": 32.9}}}, {"quantity": "energy per atom over the bulk metal, in eV", "methods_and_checks": ["Slab DFT in our DFT code, on the lowest flat and heaped clusters that a search with learned potentials and DFT found. Each semilocal method relaxed those, and any hybrid's or VASP's values are single points. A positive binding is a gain. One that breaks or much stretches a bond of the slab counts as reacted, and is used only where no other was found, or where most clusters react. A cluster is heaped if an atom sits on top of others, or stands over 1.2 Å above one and clearly further from the slab, so an upright one counts. Any other is called flat, and can be tilted, puckered or even three-dimensional. Either may be a saddle. This method missed our own marks against measurements. In r²SCAN+rVV10, dimers' binding on metals had a median error of 47% (0.09 eV; always guessing the measured median gives 34%), too strong in 6 of 14, with the right sign in 10 of 11 changes over 0.1 eV. Lone atoms' binding, nearly all on metals, had a median error of 26% (0.53 eV; always guessing the measured median gives 15%), too strong in 21 of 26, with the right sign in 48 of 62 changes over 0.1 eV. Whether the flat cluster of six is the lower gave the observed wetting in 50 of 59 pairs, and wrongly said 'wets' in 9 and 'does not wet' in 0, while guessing that metals alone are wetted gets 50. No nitride, silica or passivated face was among these. The search can miss a form's lowest cluster, and the slab, its mesh or a sheet's cell can be too small. A search of twice the effort from another seed, on 25 random pairs whose surface mostly stays intact, ended over 0.1 eV lower for 8 of 129 structures and as much higher for 1 (by at most 1.2 eV, or 11% of that one's binding against free atoms). It found 6 forms that the first hadn't, and missed 3. With a denser mesh (and a metal one layer thicker) or a wider sheet, the binding per atom of 12 clusters of four against free atoms moved by at most 0.09 eV (2%). Heaped less flat moved by at most 0.11 eV (10% of its mean size), but for one case whose new search missed the lowest heap, by 2.0 eV."], "members": [{"member": "2 atoms", "note": "Its own record lists doubts.", "r²SCAN+rVV10": 2.86, "PBEsol": 3.21, "rev-vdW-DF2": 3.02}, {"member": "3 atoms", "note": "Its own record lists doubts.", "r²SCAN+rVV10": 2.32, "PBEsol": 2.47, "rev-vdW-DF2": 2.32}, {"member": "4 atoms", "note": "Its flat form's atoms differ in height by 1.6 Å, so that form isn't a level layer. Its own record lists doubts.", "r²SCAN+rVV10": 2.11, "PBEsol": 2.25, "rev-vdW-DF2": 2.11}, {"member": "5 atoms", "note": "Its flat form's atoms differ in height by 1.8 Å, so that form isn't a level layer. Its own record lists doubts.", "r²SCAN+rVV10": 1.95, "PBEsol": 2.04, "rev-vdW-DF2": 1.92}, {"member": "6 atoms", "note": "Its flat form's atoms differ in height by 1.8 Å, so that form isn't a level layer. Its own record lists doubts.", "r²SCAN+rVV10": 1.91, "PBEsol": 1.97, "rev-vdW-DF2": 1.86}], "agreement": {"margin": 0.04, "all methods": {"on_each_member's_sign": {"agree": 5, "disagree": 0}, "on_each_pair's_order": {"agree": 9, "disagree": 0, "too_close_to_tell": 1}}, "PBEsol against r²SCAN+rVV10": {"on_each_member's_sign": {"agree": 5, "disagree": 0}, "on_each_pair's_order": {"agree": 9, "disagree": 0, "too_close_to_tell": 1}, "mean_difference": 0.158, "mean_absolute_difference_as_percent_of_the_mean_size": 7.1, "mean_absolute_difference_in_changes_between_members_as_percent_of_their_mean_size": 28.2}, "rev-vdW-DF2 against r²SCAN+rVV10": {"on_each_member's_sign": {"agree": 5, "disagree": 0}, "on_each_pair's_order": {"agree": 9, "disagree": 0, "too_close_to_tell": 1}, "mean_difference": 0.016, "mean_absolute_difference_as_percent_of_the_mean_size": 2.2, "mean_absolute_difference_in_changes_between_members_as_percent_of_their_mean_size": 19.8}}}]}